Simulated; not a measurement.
{"property": "binding of a point defect to a dislocation", "host": "Ta", "host_structure": "bcc", "dislocation": "⟨100⟩ edge dislocation", "burgers_vector": "⟨100⟩, 3.28 Å long", "line": "⟨011⟩", "glide_plane": "{011}", "defect": "interstitial B", "series": ["Interstitials at the ⟨100⟩ edge dislocation in Ta, by defect", "Interstitial B at the dislocations of Ta, by dislocation", "Interstitial B at the ⟨100⟩ edge dislocation in bcc elements, by host"], "definition": "The defect's energy in the perfect crystal less that at its best place found at the core, each over the same cell without it, so that a positive value means attraction. The defect is defined by the atoms added and removed, and may take any shape.", "cell": "A periodic cell of 408 atoms, 9.3 Å long along the line, has two straight dislocations of opposite sign. Each lies 19 Å from the nearest other, and the cell was strained to cancel its mean normal stresses across the line, which leaves shear stresses of up to 0.1 GPa. One dislocation takes the defect.", "method": "Plane-wave PAW DFT in our DFT code, at 0 K, with no vibrations or spin–orbit coupling. Every run has a cutoff of 330 eV (the middle of its fade, and below the program's default for many elements), with our DFT code's larger frozen core for Ta, and Gaussian smearing of 0.25 eV. PBEsol relaxed the structures, at its own lattice. The values in r²SCAN and RPBE are single points on those, scaled to each one's own volume. Each supercell's energy follows our DFT code's search for lower electronic states, magnetic ones included. The reference is a perfect supercell of 252 atoms with the same length along the line. Forces are under 0.02 eV/Å, with the atoms over 11 Å across the line from the defect held, on a 1×1×2 k-mesh that is shifted by a quarter step. Half-shifted meshes of 2×2×7 and 3×3×7 in the two cells, run from the same moments with no new search, change PBEsol's binding by +0.06 eV, which is added to each method's value. They also decide between places within 0.08 eV.", "search": "At the core the learned potential PET-MAD made 88 relaxations, from unlike hollows and other places and from random leaps. DFT relaxed 1 structures: the lowest of those. The perfect crystal was searched likewise, with 1 in DFT.", "known_errors": "This kind of calculation narrowly missed its check against measurements. r²SCAN gave 9 of 13 bindings within a factor of 1.5 (median error 18%), while H in Al, N in Fe, O in Ta and Ag in Al were 36 to 70% too weak. Differences between like cases had 13 of 16 signs right, but a median error of 53%, where 50% was allowed. That covers only the hosts Al, Fe, Ni, Cu, Ag, Ta and W. In a test with embedded-atom potentials, this cell bound a vacancy 25% more strongly in W and 1% more strongly in Fe than a cell over twice as wide. In 5 DFT repeats, a line at least half as long again changed the binding by 0.015 eV (3%) on average. In 11 random cases, a search twice as wide and from another seed changed none by over 0.03 eV (3%). On nine bindings in Al, Cu, Mo and W, eight of them in smaller cells, r²SCAN in VASP differed by 0.012 eV (2%) on average, and by at most 0.035 eV (9%). On 27 in Al, Nb and Ta it differed by 0.029 eV (4%) on average, and most for Fe, whose moments differed too: by 0.12 eV (14%) in Ta, and by 0.23 eV in Nb, where our DFT code found no binding. In 58 tests of r²SCAN, PBEsol and RPBE on small cells, these settings gave forces within 0.5% of those at 600 eV with the default cores.", "binding_energy_eV": {"PBEsol": 2.26, "r²SCAN": 2.21, "RPBE": 2.02}, "agreement": "All find attraction. They span 0.24 eV, or 11% of their mean size.", "second_code": {"about": "r²SCAN single points on the same structures and k-points, in VASP at 520 eV with its own PAW files and from the same starting moments, without the finer meshes' correction.", "binding_eV": {"VASP": 2.16, "our DFT code": 2.14}}, "structures_in_PBEsol": {"about": "Of the main states. Atoms are given in Å from the guest, with z along the line, and at the core y normal to {011}. The crystal's nearest neighbours are 2.84 Å apart. An interstitial's clean site is the six nearest atoms of the clean cell. A Löwdin charge depends on its basis, and suits only a comparison of the two places.", "clean_core": {"atoms_unlike_the_crystal's_by_common_neighbour_analysis_in_4.64_ang_of_line": {"other": 10}}, "at_the_core": {"ang_from_the_core's_middle": 1.2, "side": "away from the extra half-plane (stretched)", "clean_site's_Voronoi_volume_percent_over_the_crystal's": 10.7, "nearest_atoms": "7 Ta at 2.34–2.43 Å", "host_atoms_that_moved_over_0.3_bonds": 0, "Lowdin_charge_e": -0.84, "moment_added_to_the_cell_muB": 0.0, "atoms": ["B 0.00 0.00 0.00", "Ta -0.18 0.34 2.31", "Ta 0.24 0.35 -2.31", "Ta -2.30 0.57 -0.04", "Ta 2.30 0.56 0.06", "Ta 1.37 -1.98 0.01", "Ta -1.40 -1.98 0.03", "Ta 0.02 2.43 0.01", "Ta -0.05 -2.30 -2.31", "Ta 0.01 -2.32 2.35", "Ta -1.75 2.56 -2.33", "Ta 1.78 2.57 2.34", "Ta -1.80 2.61 2.34", "Ta 1.84 2.62 -2.32", "Ta 2.81 -1.77 -2.30", "Ta 2.82 -1.76 2.34", "Ta -2.86 -1.76 -2.31", "Ta -2.84 -1.77 2.33"]}, "in_the_perfect_crystal": {"nearest_atoms": "6 Ta at 2.09–2.26 Å", "host_atoms_that_moved_over_0.3_bonds": 0, "Lowdin_charge_e": -0.8, "moment_added_to_the_cell_muB": 0.0, "atoms": ["B 0.00 0.00 0.00", "Ta 0.00 1.48 -1.48", "Ta 0.00 -1.48 1.48", "Ta -1.60 1.13 1.12", "Ta 1.60 -1.13 -1.11", "Ta -1.60 -1.13 -1.12", "Ta 1.60 1.13 1.12", "Ta 0.00 -1.15 -3.45", "Ta 0.00 1.15 3.45", "Ta 0.00 3.50 1.11", "Ta 0.00 -3.50 -1.10", "Ta 3.27 1.18 -1.18", "Ta -3.27 1.18 -1.18", "Ta -3.27 -1.18 1.18", "Ta 3.27 -1.18 1.19", "Ta 1.69 1.19 -3.58", "Ta -1.69 1.19 -3.59", "Ta -1.69 -1.19 3.59", "Ta 1.69 -1.19 3.59", "Ta -1.70 3.59 -1.21", "Ta 1.70 3.59 -1.20", "Ta 1.70 -3.59 1.21", "Ta -1.70 -3.59 1.21"]}}, "run_times": ["PBEsol relaxation of the host alone in the dipole's cell, with a search for lower electronic states, in our DFT code (408 atoms): 94 s on one H100.", "a search of a defect's sites and shapes, with the learned potential PET-MAD, 2 runs (252 to 408 atoms): 218 to 233 s each on 16 vCPUs (AMD EPYC, Intel Xeon).", "PBEsol relaxation of the defect in the dipole's cell, with a search for lower electronic states, in our DFT code (409 atoms): 99 s on one H100.", "PBEsol single point of the host alone in the dipole's cell, on a finer mesh, in our DFT code (408 atoms): 31 s on one H100.", "PBEsol single point of the defect in the dipole's cell, on a finer mesh, in our DFT code (409 atoms): 29 s on one H100.", "r²SCAN single point of the defect in the dipole's cell, with a search for lower electronic states, in our DFT code (409 atoms): 132 s on one H100.", "r²SCAN single point of the host alone in the dipole's cell, with a search for lower electronic states, in our DFT code (408 atoms): 131 s on one H100.", "RPBE single point of the defect in the dipole's cell, with a search for lower electronic states, in our DFT code (409 atoms): 68 s on one H100.", "RPBE single point of the host alone in the dipole's cell, with a search for lower electronic states, in our DFT code (408 atoms): 87 s on one H100.", "PBEsol relaxation of the host alone in the perfect supercell, with a search for lower electronic states, in our DFT code (252 atoms): 33 s on one H100.", "PBEsol relaxation of the defect in the perfect supercell, with a search for lower electronic states, in our DFT code (253 atoms): 35 s on one H100.", "PBEsol single point of the host alone in the perfect supercell, on a finer mesh, in our DFT code (252 atoms): 27 s on one H100.", "PBEsol single point of the defect in the perfect supercell, on a finer mesh, in our DFT code (253 atoms): 23 s on one H100.", "r²SCAN single point of the defect in the perfect supercell, with a search for lower electronic states, in our DFT code (253 atoms): 54 s on one H100.", "r²SCAN single point of the host alone in the perfect supercell, with a search for lower electronic states, in our DFT code (252 atoms): 57 s on one H100.", "RPBE single point of the defect in the perfect supercell, with a search for lower electronic states, in our DFT code (253 atoms): 32 s on one H100.", "RPBE single point of the host alone in the perfect supercell, with a search for lower electronic states, in our DFT code (252 atoms): 38 s on one H100."]}